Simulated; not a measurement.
{"material": "P6₃/mmc NiSb(10-11) on P-4m2 InGaP₂(001) [zincblende (100)]", "family": "metals on semiconductors and insulators", "design": {"substrate": "InGaP2", "film": "NiSb", "fit": 1}, "method": "One abrupt interface between two stoichiometric slabs in vacuum, at 0 K, with the film strained to the substrate. Indices are on the axes of each space group's standard setting. Each crystal was relaxed beforehand in r²SCAN+rVV10 in VASP. The learned potential PET-MAD ranked its faces and endings, and with D3 chose the arrangement, and but for magnetic metals and some other magnets set the film's thinning and inner displacements and each slab's far face, which DFT holds as they are. r²SCAN+rVV10 in our DFT code (PAW, 480 eV, dipole correction) relaxed up to 6 Å on each side of the interface, and the same atoms of each slab alone, for up to three pairs of endings. The values are those of the pair with the highest work of separation less the cost of its two cuts, which is the potential's less what the bare slabs gain in DFT. Band edges are those of the unstrained bulk crystals in HSE06, plus any spin–orbit shift from r²SCAN in VASP, lined up by the atoms' potentials in each slab's middle, and followed to the interface along any field there.", "check_against_measurements": {"summary": "The barriers were compared with published measurements on 249 pairs, whatever face was measured and with a pair's two barriers related by its measured gap, and were 0.45 eV off for electrons and 0.53 for holes (root mean square), with the largest misses on wide gaps. Their differences between two substrates under one metal beat predicting none, though for electrons only narrowly without the gaps of over 5 eV, but those between two metals on one substrate didn't: they were 0.44 eV off against 0.38, though 70% of those measured at 0.2 eV or more had the right sign. The works were compared with those of 62 pairs, mostly from liquid drops on ceramics or glass and then raised by 28% (the median by which the solid metals' calculated surface energies exceed their liquids' measured surface tensions), and were 0.76 J/m² too high on average, most of all on nitrides, SiC and diamond, and their differences were worse than predicting none (1.04 against 0.54 J/m²). The dipole is unchecked. Where two metals' barriers were calculated to differ by 0.65 eV or more, the measured difference was typically a third of that, so a ranking of metals is the calculation's, and may not hold in real contacts. The 25 electron barriers that were calculated at 0.6 eV or less, with 1.5 eV or more for holes, were 0.5 eV too low on average. About a fifth of the library was added after this comparison: most of its magnets, ordered alloys and semimetals, every crystal of over 24 atoms, and those with Pr, Nd or a noble gas. Eleven electron barriers with those metals, seven of them Cr's, were then 0.77 eV off, or 0.43 without Cr on BN, which was 2.2 eV too low. Three more were stopped unfinished.", "properties": {"electron barrier": {"bar": "missed, with an error in a change of substrate of 0.63 eV, against a bar of 0.40 and 1.31 for predicting no change", "least_change_taken_as_resolved": "0.65 eV"}, "hole barrier": {"bar": "missed, with an error in a change of substrate of 0.80 eV, against a bar of 0.40 and 1.71 for predicting no change", "least_change_taken_as_resolved": "0.8 eV"}}, "failed": {"a barrier's change between two metals on one substrate": "an error of 0.44 eV, against a bar of 0.40 and 0.38 for predicting no change", "work of separation": "an error in a change of 1.04 J/m², against a bar of 0.45 and 0.54 for predicting no change"}}, "warnings": ["Under this face, InGaP₂'s ordered cell has planes with unlike shares of In and Ga, where a random alloy's are alike. So its bare levels and the values belong to this ordering and ending, and needn't be the alloy's.", "InGaP₂ is a small ordered cell, which stands for a crystal whose mixed atoms are usually disordered. Its gap and band edges may differ from a random one's by a few tenths of an eV.", "Nothing tests how far the two crystals would react in time, or whether this interface could be grown. Other faces, endings or oxygen contents can give very different values."], "caution": "Some of these results are doubtful; see the notes after them.", "substrate": {"formula": "InGaP2", "space_group": "P-4m2", "lattice_lengths_A": [3.985, 3.985, 5.709], "face": "(001)", "cells_in_the_ending": 2, "outer_planes_before_relaxing": "Ga, P₂ at 1.3 Å, In₂ at 2.9 Å", "on_the_relaxed_bare_face": "each element's outermost atom lies at a depth of 0.0 Å for Ga, 0.1 Å for P and 1.7 Å for In", "hse06_gap_eV": 1.78, "r2scan_rvv10_gap_without_spin_orbit_coupling_eV": 1.39, "spin_orbit_coupling_included": true, "bare_ionisation_energy_eV": 5.34, "bare_electron_affinity_eV": 3.56}, "film": {"formula": "NiSb", "space_group": "P6_3/mmc", "lattice_lengths_A": [3.915, 3.915, 5.102], "face": "(10-11)", "cells_in_the_ending": 1, "outer_planes_before_relaxing": "Ni, NiSb at 1.3 Å, Sb at 1.6 Å, Ni at 2.8 Å", "on_the_relaxed_bare_face": "each element's outermost atom lies at a depth of 0.0 Å for Ni and 0.8 Å for Sb", "note": "The lattice lengths are the unstrained crystal's, and the bare levels the strained film's.", "bare_work_function_eV": 4.44}, "fit": "4 cells of NiSb(10-11) on 6 of InGaP₂(001), with [1-210] along [010], in 95.3 Å² and 176 atoms; the film is strained by +1.8% and −2.4% in the plane and +0.4% along its normal", "values": {"electron_barrier_eV": 0.74, "hole_barrier_eV": 1.04, "work_of_separation_J_per_m2": 1.54, "shortest_distance_across_A": 2.23, "interface_dipole_eV": 0.14}, "standard_errors": {}, "definitions": {"electron_barrier_eV": "The substrate's conduction edge less the Fermi level.", "hole_barrier_eV": "The Fermi level less the substrate's valence edge.", "work_of_separation_J_per_m2": "The energy to part the interface into two relaxed slabs, with the film still strained.", "shortest_distance_across_A": "The shortest distance between an atom of the substrate and one of the film.", "interface_dipole_eV": "How far joining raises the film's levels against the substrate's, from where a common vacuum level puts them."}, "search": ["the learned potential PET-MAD, with D3's dispersion, relaxed 32 placings of 4 pairs of endings, and has a work of separation of 1.68 J/m² for this one", "InGaP₂(001) is made neutral by a partly filled outer plane, and ends, before relaxing and in 2 cells of its face, in Ga, P₂ at 1.3 Å, In₂ at 2.9 Å", "NiSb ends, before relaxing and in one cell of its face, in Ni, NiSb at 1.3 Å, Sb at 1.6 Å, Ni at 2.8 Å", "InGaP₂'s indices are on its ordered cell's axes, and its (001) is the (100) face of its parent zincblende"], "other_endings": ["in the same DFT with InGaP₂ ending in In, P₂ at 1.5 Å, Ga₂ at 2.9 Å, which ranks 0.08 J/m² behind: electron barrier 0.83 eV, hole barrier 0.95 eV, dipole +0.48 eV and work of separation 1.53 J/m², with a bare ionisation energy of 4.90 eV for InGaP₂ and Ni–P nearest across (its joined cell's furthest atom, of In, moved 1.84 Å; less sure, for a rearranged joined cell)", "in the same DFT with NiSb ending in NiSb, Sb at 0.5 Å, Ni at 1.6 Å, NiSb at 2.9 Å, which ranks 0.73 J/m² behind: electron barrier 0.96 eV, hole barrier 0.83 eV, dipole +0.18 eV and work of separation 0.80 J/m², with a bare work function of 4.69 eV for NiSb and Ni–P nearest across (its joined cell's furthest atom, of Ga, moved 1.04 Å)"], "bonding": "shortest distance across 2.23 Å (Ni–P, the film's atom first); contacts within 1.17 times their covalent radii and 0.7 Å of both atoms' shortest: Ni–P 10.5 per nm² at 2.23–2.48 Å, Ni–Ga 6.3 per nm² at 2.30–2.61 Å, Ni–In 2.1 per nm² at 2.60–2.98 Å, Sb–P 1.0 per nm² at 2.76 Å, Sb–Ga 3.1 per nm² at 2.82–2.92 Å", "structure": {"cell_A": [[0.0, 7.969, 0.0], [-11.954, -3.985, 0.0], [0.0, 0.0, 48.0]], "symbols": "Ga P P In In P P Ga Ga P P In In P P Ga Ga P P In In P P Ga Ga P P In In P P Ga Ga P P In In P P Ga Ga P P In In P P Ga Ga P P In In P P Ga Ga P P In In P P Ga Ga P P In In P P Ga Ga P P In In P P Ga Ga P P In In P P Ga Ga P P In In P P Ga Sb Ni Sb Ni Sb Ni Sb Ni Sb Ni Sb Ni Sb Ni Sb Ni Sb Ni Sb Ni Sb Ni Sb Ni Sb Ni Sb Ni Sb Ni Sb Ni Sb Ni Sb Ni Sb Ni Sb Ni Sb Ni Sb Ni Sb Ni Sb Ni Sb Ni Sb Ni Sb Ni Sb Ni Sb Ni Sb Ni Sb Ni Sb Ni Sb Ni Sb Ni Sb Ni Sb Ni Sb Ni Sb Ni Sb Ni Sb Ni", "substrate_atoms": 96, "positions_from_the_learned_potential_A": [[-9.96, -1.99, 6.59], [-5.98, 4.18, 6.68], [-9.96, 3.79, 6.68], [-7.97, -0.0, 8.32], [-7.97, 3.98, 8.32], [-7.97, -1.99, 9.88], [-7.97, 1.99, 9.88], [-9.96, -1.99, 11.17], [-9.96, 1.99, 11.17], [-5.98, 3.98, 12.48], [-9.96, 3.98, 12.48], [-7.97, 0.0, 14.03], [-7.97, 3.98, 14.03], [-7.97, -1.99, 15.58], [-7.97, 1.99, 15.58], [-9.96, -1.99, 16.88], [-9.96, 1.99, 16.88], [-5.98, 3.98, 18.19], [-9.96, 3.98, 18.19], [-7.97, 0.0, 19.74], [-7.97, 3.98, 19.74], [-7.97, -1.99, 21.29], [-7.97, 1.99, 21.29], [-9.96, -1.99, 22.59], [-9.96, 1.99, 22.59], [-5.89, 4.0, 23.87], [-9.94, 3.98, 23.91], [-8.05, 0.15, 25.3], [-7.87, 4.2, 25.36], [-8.06, -1.88, 27.03], [-7.76, 2.15, 26.84], [-9.89, 2.67, 27.72], [-1.99, 5.98, 6.59], [-9.96, 0.19, 6.68], [-1.99, 3.79, 6.68], [-0.0, 7.97, 8.32], [-0.0, 3.98, 8.32], [-11.95, 1.99, 9.88], [-0.0, 1.99, 9.88], [-1.99, 5.98, 11.17], [-1.99, 1.99, 11.17], [-9.96, 0.0, 12.48], [-1.99, 3.98, 12.48], [0.0, 0.0, 14.03], [0.0, 3.98, 14.03], [0.0, 5.98, 15.58], [0.0, 1.99, 15.58], [-1.99, 5.98, 16.88], [-1.99, 1.99, 16.88], [-9.96, 0.0, 18.19], [-1.99, 3.98, 18.19], [0.0, 0.0, 19.74], [0.0, 3.98, 19.74], [0.0, 5.98, 21.29], [0.0, 1.99, 21.29], [-1.99, 5.98, 22.59], [-1.99, 1.99, 22.59], [-10.03, 0.0, 23.84], [-2.09, 3.97, 23.95], [-0.01, 7.9, 25.42], [-0.05, 3.95, 25.41], [-0.05, 5.84, 27.14], [-11.24, -1.96, 27.03], [-1.7, 1.92, 27.54], [-5.98, 1.99, 6.59], [-1.99, 0.19, 6.68], [-5.98, -0.19, 6.68], [-3.99, 3.98, 8.32], [-3.99, -0.0, 8.32], [-3.98, 1.99, 9.88], [-3.99, 5.97, 9.88], [-5.98, 1.99, 11.17], [-5.98, 5.98, 11.17], [-1.99, -0.0, 12.48], [-5.98, 0.0, 12.48], [-3.98, 3.98, 14.03], [-3.98, 0.0, 14.03], [-3.98, 1.99, 15.58], [-3.98, 5.98, 15.58], [-5.98, 1.99, 16.88], [-5.98, 5.98, 16.88], [-1.99, -0.0, 18.19], [-5.98, 0.0, 18.19], [-3.98, 3.98, 19.74], [-3.98, 0.0, 19.74], [-3.98, 1.99, 21.29], [-3.98, 5.98, 21.29], [-5.98, 1.99, 22.59], [-5.98, 5.98, 22.59], [-2.01, -0.02, 23.91], [-5.93, -0.0, 23.9], [-4.05, 3.97, 25.62], [-3.93, -0.08, 25.55], [-4.05, 1.91, 27.18], [-4.25, 5.89, 27.29], [-6.16, -0.37, 27.35], [-0.91, 7.65, 41.41], [-5.29, -0.32, 40.96], [-3.75, 5.65, 40.97], [-1.47, 5.65, 39.74], [-5.15, -0.32, 38.5], [-3.53, 5.66, 38.33], [-1.87, -0.32, 38.15], [-5.59, 5.66, 36.89], [-3.32, 5.66, 35.73], [-1.68, -0.32, 35.5], [-6.02, -0.32, 35.28], [-3.75, -0.32, 34.08], [-1.5, -0.29, 32.87], [-5.8, -0.32, 32.68], [-4.17, 5.66, 32.39], [-1.91, 5.74, 31.22], [-5.54, -0.28, 30.1], [-3.92, 5.75, 29.5], [-2.23, -0.28, 29.53], [-6.23, 5.56, 28.41], [-0.91, 3.66, 41.41], [-5.29, 3.66, 40.96], [-3.75, 1.67, 40.97], [-1.47, 1.67, 39.74], [-5.15, 3.66, 38.5], [-3.53, 1.67, 38.33], [-1.87, 3.66, 38.15], [-5.59, 1.67, 36.89], [-3.32, 1.67, 35.73], [-1.68, 3.66, 35.5], [-6.02, 3.66, 35.28], [-3.75, 3.66, 34.08], [-1.51, 3.68, 32.87], [-5.77, 3.66, 32.6], [-4.17, 1.67, 32.4], [-1.94, 1.71, 31.22], [-5.62, 3.67, 29.99], [-3.91, 1.72, 29.54], [-2.32, 3.77, 29.63], [-6.12, 1.73, 28.32], [-6.89, 5.66, 41.41], [-11.27, -2.31, 40.96], [-9.73, 3.66, 40.97], [-7.45, 3.66, 39.74], [-11.13, -2.31, 38.5], [-9.51, 3.66, 38.33], [-7.85, -2.31, 38.15], [-11.57, 3.66, 36.89], [-9.3, 3.66, 35.73], [-7.66, -2.31, 35.5], [-0.04, 1.67, 35.28], [-9.73, -2.31, 34.08], [-7.44, -2.36, 32.92], [-11.83, -2.3, 32.7], [-10.19, 3.67, 32.48], [-7.9, 3.6, 31.35], [-11.57, -2.31, 30.09], [-10.0, 3.6, 29.88], [-8.37, -2.39, 29.71], [-0.09, 0.1, 28.04], [-6.89, 1.67, 41.41], [-11.27, 1.67, 40.96], [-9.73, -0.32, 40.97], [-7.45, -0.32, 39.74], [-11.13, 1.67, 38.5], [-9.51, -0.32, 38.33], [-7.85, 1.67, 38.15], [-11.57, -0.32, 36.89], [-9.3, -0.32, 35.73], [-7.66, 1.67, 35.5], [-0.04, 5.66, 35.28], [-9.73, 1.67, 34.08], [-7.44, 1.65, 32.93], [-11.83, 1.66, 32.74], [-10.16, -0.32, 32.5], [-7.86, -0.4, 31.33], [-11.56, 1.58, 30.16], [-9.95, -0.37, 29.97], [-8.25, 1.61, 29.79], [-0.08, 3.71, 28.36]], "relaxed_positions_A": [[-9.96, -1.99, 6.59], [-5.98, 4.18, 6.68], [-9.96, 3.79, 6.68], [-7.97, -0.0, 8.32], [-7.97, 3.98, 8.32], [-7.97, -1.99, 9.88], [-7.97, 1.99, 9.88], [-9.96, -1.99, 11.17], [-9.96, 1.99, 11.17], [-5.98, 3.98, 12.48], [-9.96, 3.98, 12.48], [-7.97, 0.0, 14.03], [-7.97, 3.98, 14.03], [-7.97, -1.99, 15.58], [-7.97, 1.99, 15.58], [-9.96, -1.99, 16.88], [-9.96, 1.99, 16.88], [-5.98, 3.98, 18.19], [-9.96, 3.98, 18.19], [-7.97, 0.0, 19.74], [-7.97, 3.98, 19.74], [-7.97, -1.99, 21.29], [-7.97, 1.99, 21.29], [-9.96, -1.99, 22.59], [-9.96, 1.99, 22.59], [-5.89, 4.0, 23.87], [-9.94, 3.98, 23.91], [-8.06, 0.13, 25.32], [-7.87, 4.19, 25.37], [-8.09, -1.89, 27.05], [-7.77, 2.13, 26.84], [-9.9, 2.65, 27.74], [-1.99, 5.98, 6.59], [-9.96, 0.19, 6.68], [-1.99, 3.79, 6.68], [-0.0, 7.97, 8.32], [-0.0, 3.98, 8.32], [-11.95, 1.99, 9.88], [-0.0, 1.99, 9.88], [-1.99, 5.98, 11.17], [-1.99, 1.99, 11.17], [-9.96, 0.0, 12.48], [-1.99, 3.98, 12.48], [0.0, 0.0, 14.03], [0.0, 3.98, 14.03], [0.0, 5.98, 15.58], [0.0, 1.99, 15.58], [-1.99, 5.98, 16.88], [-1.99, 1.99, 16.88], [-9.96, 0.0, 18.19], [-1.99, 3.98, 18.19], [0.0, 0.0, 19.74], [0.0, 3.98, 19.74], [0.0, 5.98, 21.29], [0.0, 1.99, 21.29], [-1.99, 5.98, 22.59], [-1.99, 1.99, 22.59], [-10.03, 0.0, 23.84], [-2.08, 3.97, 23.94], [-0.01, 7.94, 25.44], [-0.05, 3.93, 25.42], [-0.04, 5.83, 27.14], [-11.18, -1.94, 27.05], [-1.67, 1.94, 27.48], [-5.98, 1.99, 6.59], [-1.99, 0.19, 6.68], [-5.98, -0.19, 6.68], [-3.99, 3.98, 8.32], [-3.99, -0.0, 8.32], [-3.98, 1.99, 9.88], [-3.99, 5.97, 9.88], [-5.98, 1.99, 11.17], [-5.98, 5.98, 11.17], [-1.99, 0.0, 12.48], [-5.98, 0.0, 12.48], [-3.98, 3.98, 14.03], [-3.98, 0.0, 14.03], [-3.98, 1.99, 15.58], [-3.98, 5.98, 15.58], [-5.98, 1.99, 16.88], [-5.98, 5.98, 16.88], [-1.99, 0.0, 18.19], [-5.98, 0.0, 18.19], [-3.98, 3.98, 19.74], [-3.98, 0.0, 19.74], [-3.98, 1.99, 21.29], [-3.98, 5.98, 21.29], [-5.98, 1.99, 22.59], [-5.98, 5.98, 22.59], [-2.01, -0.01, 23.91], [-5.93, -0.0, 23.91], [-4.04, 3.96, 25.64], [-3.93, -0.08, 25.56], [-4.03, 1.91, 27.2], [-4.24, 5.89, 27.29], [-6.17, -0.38, 27.39], [-0.91, 7.65, 41.46], [-5.29, -0.32, 41.01], [-3.75, 5.66, 41.03], [-1.47, 5.66, 39.79], [-5.15, -0.32, 38.56], [-3.53, 5.66, 38.38], [-1.87, -0.32, 38.2], [-5.59, 5.66, 36.95], [-3.32, 5.66, 35.78], [-1.68, -0.32, 35.56], [-6.02, -0.32, 35.33], [-3.75, -0.32, 34.14], [-1.51, -0.28, 32.9], [-5.8, -0.31, 32.72], [-4.16, 5.67, 32.45], [-1.94, 5.76, 31.22], [-5.56, -0.27, 30.14], [-3.94, 5.77, 29.49], [-2.22, -0.26, 29.53], [-6.25, 5.51, 28.39], [-0.91, 3.67, 41.46], [-5.29, 3.67, 41.01], [-3.75, 1.67, 41.03], [-1.47, 1.67, 39.79], [-5.15, 3.67, 38.56], [-3.53, 1.68, 38.38], [-1.87, 3.67, 38.2], [-5.59, 1.68, 36.95], [-3.32, 1.68, 35.78], [-1.68, 3.67, 35.56], [-6.02, 3.67, 35.33], [-3.75, 3.67, 34.14], [-1.52, 3.69, 32.89], [-5.77, 3.66, 32.62], [-4.16, 1.67, 32.46], [-1.95, 1.73, 31.23], [-5.62, 3.67, 30.02], [-3.92, 1.72, 29.53], [-2.34, 3.78, 29.64], [-6.14, 1.75, 28.32], [-6.89, 5.66, 41.46], [-11.26, -2.31, 41.01], [-9.73, 3.67, 41.03], [-7.44, 3.67, 39.79], [-11.13, -2.31, 38.56], [-9.51, 3.67, 38.38], [-7.84, -2.31, 38.2], [-11.57, 3.67, 36.95], [-9.29, 3.67, 35.78], [-7.66, -2.31, 35.56], [-0.04, 1.67, 35.33], [-9.73, -2.31, 34.14], [-7.44, -2.35, 32.95], [-11.84, -2.28, 32.76], [-10.22, 3.67, 32.52], [-7.93, 3.6, 31.39], [-11.57, -2.31, 30.14], [-10.02, 3.58, 29.91], [-8.39, -2.4, 29.75], [-0.08, 0.14, 28.04], [-6.89, 1.68, 41.46], [-11.26, 1.67, 41.01], [-9.73, -0.32, 41.03], [-7.44, -0.32, 39.79], [-11.13, 1.68, 38.56], [-9.51, -0.32, 38.38], [-7.84, 1.68, 38.2], [-11.57, -0.32, 36.95], [-9.29, -0.32, 35.78], [-7.66, 1.67, 35.56], [-0.04, 5.66, 35.33], [-9.73, 1.67, 34.14], [-7.44, 1.66, 32.97], [-11.85, 1.66, 32.8], [-10.16, -0.31, 32.56], [-7.87, -0.4, 31.37], [-11.57, 1.57, 30.23], [-9.96, -0.37, 30.03], [-8.27, 1.6, 29.84], [-0.1, 3.7, 28.39]], "largest_force_eV_per_A": 0.02}, "notes_on_the_results": {"known_limit": "Against measurements of liquid metals on crystals with a gap, this method's works of separation did worse than predicting no change. They are those of ideal, clean faces, and can be many times the measured ones, above all on diamond, SiC and nitrides. ", "warnings": ["InGaP₂'s bare levels, and so the dipole, are those of its partly filled plane, and may be far from a real surface's. So may the line-up, where the crystals hardly bond.", "The joined cell has rearranged, moving an atom of Ga in InGaP₂ by 1.9 Å, and another search could end elsewhere."]}, "run_times": ["structure search with the learned potential PET-MAD and D3 (176 atoms): 577 s on 16 vCPUs (AMD EPYC).", "r²SCAN+rVV10 potentials and edges of a bulk crystal in our DFT code (4 atoms): 5 s on 16 vCPUs (AMD EPYC).", "HSE06 band edges of a bulk crystal in our DFT code (4 atoms): 8 s on 16 vCPUs (AMD EPYC).", "r²SCAN+rVV10 relaxation of a slab in our DFT code, 7 runs (80 to 176 atoms): 41 to 756 s each on 16 vCPUs (AMD EPYC, Intel Xeon).", "r²SCAN+rVV10 single point of a slab in our DFT code, 3 runs (176 atoms): 304 to 421 s each on 60 vCPUs (AMD EPYC, Intel Xeon).", "r²SCAN+rVV10 single point of a slab in our DFT code, 4 runs (80 to 96 atoms): 130 to 239 s each on 16 vCPUs (AMD EPYC)."]}